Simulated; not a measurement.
{"series": "Cu clusters on a free monolayer of MoS₂, with one top S in 16 missing", "what_changes": "the number of atoms", "about": "These values are gathered from the members' own records, and the series may have further members that aren't given here. A pair of members is compared in the methods that have both. The methods disagree on it if two put it in opposite orders, each by more than any stated margin, and it's otherwise too close to tell if one is within that margin. Signs are counted likewise. A percentage is null where the mean size is within the margin. Agreement between methods doesn't show that they're right.", "quantities": [{"quantity": "binding of the last atom, against a lone adatom, in eV", "methods_and_checks": ["Slab DFT in our DFT code, on the lowest flat and heaped clusters that a search with learned potentials and DFT found. Each semilocal method relaxed those, and any hybrid's or VASP's values are single points. A positive binding is a gain. One that breaks or much stretches a bond of the slab counts as reacted, and is used only where no other was found, or where most clusters react. A cluster is heaped if an atom sits on top of others, or stands over 1.2 Å above one and clearly further from the slab, so an upright one counts. Any other is called flat, and can be tilted, puckered or even three-dimensional. Either may be a saddle. This method missed our own marks against measurements. In r²SCAN+rVV10, dimers' binding on metals had a median error of 47% (0.09 eV; always guessing the measured median gives 34%), too strong in 6 of 14, with the right sign in 10 of 11 changes over 0.1 eV. Lone atoms' binding, nearly all on metals, had a median error of 26% (0.53 eV; always guessing the measured median gives 15%), too strong in 21 of 26, with the right sign in 48 of 62 changes over 0.1 eV. Whether the flat cluster of six is the lower gave the observed wetting in 50 of 59 pairs, and wrongly said 'wets' in 9 and 'does not wet' in 0, while guessing that metals alone are wetted gets 50. No nitride, silica or passivated face was among these. The search can miss a form's lowest cluster, and the slab, its mesh or a sheet's cell can be too small. A search of twice the effort from another seed, on 25 random pairs whose surface mostly stays intact, ended over 0.1 eV lower for 8 of 129 structures and as much higher for 1 (by at most 1.2 eV, or 11% of that one's binding against free atoms). It found 6 forms that the first hadn't, and missed 3. With a denser mesh (and a metal one layer thicker) or a wider sheet, the binding per atom of 12 clusters of four against free atoms moved by at most 0.09 eV (2%). Heaped less flat moved by at most 0.11 eV (10% of its mean size), but for one case whose new search missed the lowest heap, by 2.0 eV."], "members": [{"member": "2 atoms", "note": "The lone adatom sits in the cell's one vacancy, so a binding against lone adatoms or smaller clusters sets one cluster on one vacancy against parts that each have their own. It's far weaker than the binding of an atom that arrives over the perfect sheet, and a negative value doesn't mean that the atoms repel. Its own record lists doubts.", "r²SCAN+rVV10": -0.76, "PBEsol": -0.72, "rev-vdW-DF2": -0.99, "HSE06+D3(BJ)": -1.03}, {"member": "3 atoms", "note": "The lone adatom sits in the cell's one vacancy, so a binding against lone adatoms or smaller clusters sets one cluster on one vacancy against parts that each have their own. It's far weaker than the binding of an atom that arrives over the perfect sheet, and a negative value doesn't mean that the atoms repel. Its own record lists doubts.", "r²SCAN+rVV10": -0.1, "PBEsol": -0.08, "rev-vdW-DF2": 0.07}, {"member": "4 atoms", "note": "The lone adatom sits in the cell's one vacancy, so a binding against lone adatoms or smaller clusters sets one cluster on one vacancy against parts that each have their own. It's far weaker than the binding of an atom that arrives over the perfect sheet, and a negative value doesn't mean that the atoms repel. Its flat form's atoms differ in height by 1.5 Å, so that form isn't a level layer. Its own record lists doubts.", "r²SCAN+rVV10": 0.06, "PBEsol": 0.02, "rev-vdW-DF2": -0.02}, {"member": "5 atoms", "note": "The lone adatom sits in the cell's one vacancy, so a binding against lone adatoms or smaller clusters sets one cluster on one vacancy against parts that each have their own. It's far weaker than the binding of an atom that arrives over the perfect sheet, and a negative value doesn't mean that the atoms repel. Its flat form's atoms differ in height by 1.6 Å, so that form isn't a level layer. Its own record lists doubts.", "r²SCAN+rVV10": -0.82, "PBEsol": -0.62, "rev-vdW-DF2": -0.69}, {"member": "6 atoms", "note": "The lone adatom sits in the cell's one vacancy, so a binding against lone adatoms or smaller clusters sets one cluster on one vacancy against parts that each have their own. It's far weaker than the binding of an atom that arrives over the perfect sheet, and a negative value doesn't mean that the atoms repel. Its flat form's atoms differ in height by 1.5 Å, so that form isn't a level layer. Its own record lists doubts.", "r²SCAN+rVV10": -0.06, "PBEsol": -0.08, "rev-vdW-DF2": -0.12}], "agreement": {"margin": 0.05, "all methods": {"on_each_member's_sign": {"agree": 3, "disagree": 1, "too_close_to_tell": 1}, "on_each_pair's_order": {"agree": 7, "disagree": 2, "too_close_to_tell": 1}}, "PBEsol against r²SCAN+rVV10": {"on_each_member's_sign": {"agree": 4, "disagree": 0, "too_close_to_tell": 1}, "on_each_pair's_order": {"agree": 8, "disagree": 1, "too_close_to_tell": 1}, "mean_difference": 0.04, "mean_absolute_difference_as_percent_of_the_mean_size": 17.8, "mean_absolute_difference_in_changes_between_members_as_percent_of_their_mean_size": 22.0}, "rev-vdW-DF2 against r²SCAN+rVV10": {"on_each_member's_sign": {"agree": 3, "disagree": 1, "too_close_to_tell": 1}, "on_each_pair's_order": {"agree": 7, "disagree": 2, "too_close_to_tell": 1}, "mean_difference": -0.014, "mean_absolute_difference_as_percent_of_the_mean_size": 37.2, "mean_absolute_difference_in_changes_between_members_as_percent_of_their_mean_size": 41.1}}}, {"quantity": "energy per atom over the bulk metal, in eV", "methods_and_checks": ["Slab DFT in our DFT code, on the lowest flat and heaped clusters that a search with learned potentials and DFT found. Each semilocal method relaxed those, and any hybrid's or VASP's values are single points. A positive binding is a gain. One that breaks or much stretches a bond of the slab counts as reacted, and is used only where no other was found, or where most clusters react. A cluster is heaped if an atom sits on top of others, or stands over 1.2 Å above one and clearly further from the slab, so an upright one counts. Any other is called flat, and can be tilted, puckered or even three-dimensional. Either may be a saddle. This method missed our own marks against measurements. In r²SCAN+rVV10, dimers' binding on metals had a median error of 47% (0.09 eV; always guessing the measured median gives 34%), too strong in 6 of 14, with the right sign in 10 of 11 changes over 0.1 eV. Lone atoms' binding, nearly all on metals, had a median error of 26% (0.53 eV; always guessing the measured median gives 15%), too strong in 21 of 26, with the right sign in 48 of 62 changes over 0.1 eV. Whether the flat cluster of six is the lower gave the observed wetting in 50 of 59 pairs, and wrongly said 'wets' in 9 and 'does not wet' in 0, while guessing that metals alone are wetted gets 50. No nitride, silica or passivated face was among these. The search can miss a form's lowest cluster, and the slab, its mesh or a sheet's cell can be too small. A search of twice the effort from another seed, on 25 random pairs whose surface mostly stays intact, ended over 0.1 eV lower for 8 of 129 structures and as much higher for 1 (by at most 1.2 eV, or 11% of that one's binding against free atoms). It found 6 forms that the first hadn't, and missed 3. With a denser mesh (and a metal one layer thicker) or a wider sheet, the binding per atom of 12 clusters of four against free atoms moved by at most 0.09 eV (2%). Heaped less flat moved by at most 0.11 eV (10% of its mean size), but for one case whose new search missed the lowest heap, by 2.0 eV."], "members": [{"member": "2 atoms", "note": "Its own record lists doubts.", "r²SCAN+rVV10": 1.2, "PBEsol": 1.17, "rev-vdW-DF2": 1.21}, {"member": "3 atoms", "note": "Its own record lists doubts.", "r²SCAN+rVV10": 1.11, "PBEsol": 1.07, "rev-vdW-DF2": 1.02}, {"member": "4 atoms", "note": "Its flat form's atoms differ in height by 1.5 Å, so that form isn't a level layer. Its own record lists doubts.", "r²SCAN+rVV10": 1.03, "PBEsol": 1.0, "rev-vdW-DF2": 0.95}, {"member": "5 atoms", "note": "Its flat form's atoms differ in height by 1.6 Å, so that form isn't a level layer. Its own record lists doubts.", "r²SCAN+rVV10": 1.15, "PBEsol": 1.08, "rev-vdW-DF2": 1.04}, {"member": "6 atoms", "note": "Its flat form's atoms differ in height by 1.5 Å, so that form isn't a level layer. Its own record lists doubts.", "r²SCAN+rVV10": 1.11, "PBEsol": 1.05, "rev-vdW-DF2": 1.0}], "agreement": {"margin": 0.04, "all methods": {"on_each_member's_sign": {"agree": 5, "disagree": 0}, "on_each_pair's_order": {"agree": 7, "disagree": 0, "too_close_to_tell": 3}}, "PBEsol against r²SCAN+rVV10": {"on_each_member's_sign": {"agree": 5, "disagree": 0}, "on_each_pair's_order": {"agree": 7, "disagree": 0, "too_close_to_tell": 3}, "mean_difference": -0.046, "mean_absolute_difference_as_percent_of_the_mean_size": 4.1, "mean_absolute_difference_in_changes_between_members_as_percent_of_their_mean_size": 28.9}, "rev-vdW-DF2 against r²SCAN+rVV10": {"on_each_member's_sign": {"agree": 5, "disagree": 0}, "on_each_pair's_order": {"agree": 7, "disagree": 0, "too_close_to_tell": 3}, "mean_difference": -0.076, "mean_absolute_difference_as_percent_of_the_mean_size": 7.1, "mean_absolute_difference_in_changes_between_members_as_percent_of_their_mean_size": 71.1}}}, {"quantity": "heaped less flat, for the whole cluster (positive if flat is lower), in eV", "methods_and_checks": ["Slab DFT in our DFT code, on the lowest flat and heaped clusters that a search with learned potentials and DFT found. Each semilocal method relaxed those, and any hybrid's or VASP's values are single points. A positive binding is a gain. One that breaks or much stretches a bond of the slab counts as reacted, and is used only where no other was found, or where most clusters react. A cluster is heaped if an atom sits on top of others, or stands over 1.2 Å above one and clearly further from the slab, so an upright one counts. Any other is called flat, and can be tilted, puckered or even three-dimensional. Either may be a saddle. This method missed our own marks against measurements. In r²SCAN+rVV10, dimers' binding on metals had a median error of 47% (0.09 eV; always guessing the measured median gives 34%), too strong in 6 of 14, with the right sign in 10 of 11 changes over 0.1 eV. Lone atoms' binding, nearly all on metals, had a median error of 26% (0.53 eV; always guessing the measured median gives 15%), too strong in 21 of 26, with the right sign in 48 of 62 changes over 0.1 eV. Whether the flat cluster of six is the lower gave the observed wetting in 50 of 59 pairs, and wrongly said 'wets' in 9 and 'does not wet' in 0, while guessing that metals alone are wetted gets 50. No nitride, silica or passivated face was among these. The search can miss a form's lowest cluster, and the slab, its mesh or a sheet's cell can be too small. A search of twice the effort from another seed, on 25 random pairs whose surface mostly stays intact, ended over 0.1 eV lower for 8 of 129 structures and as much higher for 1 (by at most 1.2 eV, or 11% of that one's binding against free atoms). It found 6 forms that the first hadn't, and missed 3. With a denser mesh (and a metal one layer thicker) or a wider sheet, the binding per atom of 12 clusters of four against free atoms moved by at most 0.09 eV (2%). Heaped less flat moved by at most 0.11 eV (10% of its mean size), but for one case whose new search missed the lowest heap, by 2.0 eV."], "members": [{"member": "3 atoms", "note": "Its own record lists doubts.", "r²SCAN+rVV10": 0.24, "PBEsol": 0.22, "rev-vdW-DF2": -0.06}, {"member": "4 atoms", "note": "Its flat form's atoms differ in height by 1.5 Å, so that form isn't a level layer. Its own record lists doubts.", "r²SCAN+rVV10": -0.62, "PBEsol": -0.58, "rev-vdW-DF2": -0.53, "HSE06+D3(BJ)": -0.52}, {"member": "5 atoms", "note": "Its flat form's atoms differ in height by 1.6 Å, so that form isn't a level layer. Its own record lists doubts.", "r²SCAN+rVV10": -0.83, "PBEsol": -0.83, "rev-vdW-DF2": -0.64}, {"member": "6 atoms", "note": "Its flat form's atoms differ in height by 1.5 Å, so that form isn't a level layer. Its own record lists doubts.", "r²SCAN+rVV10": -1.33, "PBEsol": -1.2, "rev-vdW-DF2": -1.11, "HSE06+D3(BJ)": -1.31}], "agreement": {"margin": 0.05, "all methods": {"on_each_member's_sign": {"agree": 3, "disagree": 1}, "on_each_pair's_order": {"agree": 6, "disagree": 0}}, "PBEsol against r²SCAN+rVV10": {"on_each_member's_sign": {"agree": 4, "disagree": 0}, "on_each_pair's_order": {"agree": 6, "disagree": 0}, "mean_difference": 0.0375, "mean_absolute_difference_as_percent_of_the_mean_size": 6.3, "mean_absolute_difference_in_changes_between_members_as_percent_of_their_mean_size": 10.0}, "rev-vdW-DF2 against r²SCAN+rVV10": {"on_each_member's_sign": {"agree": 3, "disagree": 1}, "on_each_pair's_order": {"agree": 6, "disagree": 0}, "mean_difference": 0.05, "mean_absolute_difference_as_percent_of_the_mean_size": 26.5, "mean_absolute_difference_in_changes_between_members_as_percent_of_their_mean_size": 33.7}, "HSE06+D3(BJ) against r²SCAN+rVV10": {"on_each_member's_sign": {"agree": 2, "disagree": 0}, "on_each_pair's_order": {"agree": 1, "disagree": 0}, "mean_difference": 0.06, "mean_absolute_difference_as_percent_of_the_mean_size": 6.2, "mean_absolute_difference_in_changes_between_members_as_percent_of_their_mean_size": 11.3}}}]}